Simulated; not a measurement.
{"property": "local vibrational modes of a defect", "host": "zinc-blende GaAs", "formula": "GaAs", "defect": "Ga on a site of As paired with N on a site of As", "symbol": "Ga_As–N_As", "charge": "0", "space_group_of_the_host": "F-43m", "series": ["Local modes of N on a site of As paired with another defect, in zinc-blende GaAs", "Local modes of Ga_As–N_As in zinc-blende GaAs, by charge", "Local modes of Ga_As–N_As(0) across hosts"], "method": "Every value is calculated by DFT, and not measured, in the plane-wave PAW program VASP 6.6.1, and is in the meta-GGA r²SCAN unless it's under another method's name. The cell has 64 sites, on the lattice of r²SCAN in our DFT code, with a shifted 2×2×2 k-mesh, a cutoff of 500 eV and the PAW files As_GW, Ga_d_GW and N_GW_new. Each run began with a rough one in PBEsol. The form and spin that it starts from were the lowest at this charge in HSE06, in a search of many sites, shapes and spins in our DFT code, on an earlier build, in which this charge is stable for some Fermi levels. That leaves out states whose carrier spreads into the host's bands. Such a search misses a lower form in about 4% of cases. r²SCAN relaxed that start, and moved the light atom (N#1) by ±0.02 Å along three axes. The other force constants began as the perfect supercell's in r²SCAN, with guessed springs for new bonds. Those that a local mode needs were then calculated, by further moves along it, until at least 95% of it lay along calculated moves. That analysis is by our own code. To compare methods, r²SCAN, the screened hybrid HSE06 and the GGAs PBEsol and RPBE were each set to relax the defect in a cell of 64 sites with one k-point, and to move it there along the highest of those modes, up to three (only the highest of a degenerate set), allowing for a small change in their shape. All keep that one lattice. Each method's own would change its values. There is no dispersion term, spin–orbit coupling, temperature or zero-point expansion of the lattice.", "lab_check": "For modes of heavier atoms, r²SCAN passed a check against 45 measured lines in semiconductors, with none in an oxide. It found no mode for one. Its harmonic values of the rest were 2.0% off on average and 9% at worst, and its changes between defects in one host were 8% off, with the right sign in 269 of the 270 that were over 3%. HSE06 was about 2% off, and PBEsol and RPBE 3 to 4% too low. Over both H and heavier atoms, 45 isotope shifts were 4.6% off. Most of the measured lines were read in abstracts, reviews and tables, and no mode in a gap of the host's bands was among them.", "known_error": "No larger cell was tried in this host. In silicon, a cell of this size with this k-mesh mostly gave wavenumbers up to 3% lower than one of 216 sites, and another structure for H beside Pt or Ag. Harder PAW files at 950 eV changed 115 defects' modes by 0.5% on average and 7% at most. Moving every atom changed three defects' by at most 0.2%. A mode near a band's edge can count as local in one cell and not in another, and one can be missed if it's weakly localised, above all in a gap, or if it lies mostly on a displaced neighbour. Under 1,000 cm⁻¹ HSE06's values, which come from its forces, are now and then rough. ", "definitions": "A local mode here lies outside the perfect crystal's phonon bands (over 1% above their top, or in a gap and 2.5% clear of them), and has at least 30% of its kinetic energy on the light atoms and their neighbours. The defect's other atoms may have modes of their own, which are given apart, and only where they were calculated and lie over 2% above the bands. The point group is that of the atoms within about 3 Å of the defect, to 0.05 Å. Modes that it makes degenerate are given as one, at their mean, since the cell's shape and its k-points can split them, and can lower the point group too. Wavenumbers are harmonic unless they're called anharmonic, and are for each element's commonest isotope. Whether a mode shows in infrared absorption or Raman scattering isn't calculated. A light atom's force constants and own wavenumbers are with every other atom held, along its three principal axes, and aren't lines of a spectrum. Its quartiles are those of the wavenumbers among which its kinetic energy along that axis is shared once all atoms move. Inside the host's bands these are rough, since they rest mostly on the perfect crystal's force constants, and are no sharp lines. A small v is a vacancy.", "notes": ["In the search another spin lay within about 0.1 eV, so its spin is undecided.", "In r²SCAN an empty level lies only 0.12 eV above a filled one of the same spin, which can soften its modes too much.", "At this structure r²SCAN puts a net spin of 0 μB lower, by 0.08 eV, so this may not be its lowest state."], "structure_in_r²SCAN": {"shape": "One Ga lies on a 4-fold site of As, with 4 Ga at 2.46 to 2.54 Å. One N lies on a 4-fold site of As, with 4 Ga at 2.05 to 2.07 Å. Those two atoms are 3.98 Å apart.", "point_group": "Cs", "atoms_Å": {"N#1": "0.000 0.000 0.000", "Ga#2": "-1.223 1.163 1.164", "Ga#3": "-1.100 -1.233 -1.235", "Ga#4": "1.183 -1.241 1.165", "Ga#5": "1.184 1.165 -1.240", "Ga#6": "-0.072 -2.814 -2.814"}, "largest_force_left_eV/Å": 0.005}, "electrons_in_r²SCAN": {"net_spin_μB": 2, "moments_in_the_atoms'_spheres_μB": {"Ga#6": 0.27}, "least_gap_within_one_spin_at_the_k_point_eV": 0.12, "energies_of_other_net_spins_above_it_unrelaxed_with_64_sites_and_one_k_point_eV": {"0 μB, with every electron paired (opposed spins weren't tried, and may lie lower)": -0.08, "4 μB": 1.54}}, "top_of_the_host's_phonon_bands_in_r²SCAN": "285 cm⁻¹, from the force constants of a perfect cell of 216 sites. Those lack the long-range field of the longest longitudinal optical waves, which may lie higher, or in a gap. Without that field a gap among the optical bands can also close, and a mode in it then isn't listed.", "local_modes": [{"r²SCAN_wavenumber_cm⁻¹": 478, "degeneracy": 1, "lies": "68% above the host's phonon bands", "shares_of_its_kinetic_energy": {"N#1": 0.94, "Ga#2": 0.03}, "moves_for_a_longest_of_1": {"N#1": "0.43 -0.64 -0.64", "Ga#2": "-0.04 0.05 0.05", "Ga#3": "0.01 0.04 0.04"}, "changes_of_bonds_with_those_moves": {"N#1–Ga#2": 1.06, "N#1–Ga#3": -0.58, "N#1–Ga#4": -0.29, "N#1–Ga#5": -0.29}, "direction_of_N#1's_move": "10° from a ⟨111⟩ direction", "isotopes_in_r²SCAN": [{"change": "¹⁵N in place of ¹⁴N at N#1", "wavenumber_cm⁻¹": 463, "shift_cm⁻¹": -15.2}], "by_method_with_64_sites_and_one_k_point_cm⁻¹": {"r²SCAN": 450, "HSE06": 463, "PBEsol": 454, "RPBE": 456}, "methods'_range_as_%_of_their_mean": 2.8}, {"r²SCAN_wavenumber_cm⁻¹": 452, "degeneracy": 1, "lies": "59% above the host's phonon bands", "shares_of_its_kinetic_energy": {"N#1": 0.94, "Ga#4": 0.02}, "moves_for_a_longest_of_1": {"N#1": "-0.04 0.69 -0.72", "Ga#4": "0.02 -0.04 0.05", "Ga#5": "-0.02 -0.04 0.04"}, "changes_of_bonds_with_those_moves": {"N#1–Ga#4": 0.9, "N#1–Ga#5": -0.86}, "direction_of_N#1's_move": "2° from a ⟨110⟩ direction", "isotopes_in_r²SCAN": [{"change": "¹⁵N in place of ¹⁴N at N#1", "wavenumber_cm⁻¹": 438, "shift_cm⁻¹": -14.4}], "by_method_with_64_sites_and_one_k_point_cm⁻¹": {"r²SCAN": 439, "HSE06": 445, "PBEsol": 423, "RPBE": 444}, "methods'_range_as_%_of_their_mean": 5.0}, {"r²SCAN_wavenumber_cm⁻¹": 450, "degeneracy": 1, "lies": "58% above the host's phonon bands", "shares_of_its_kinetic_energy": {"N#1": 0.94, "Ga#3": 0.02}, "moves_for_a_longest_of_1": {"N#1": "0.90 0.33 0.28", "Ga#3": "-0.05 -0.04 -0.04"}, "changes_of_bonds_with_those_moves": {"N#1–Ga#2": 0.21, "N#1–Ga#3": 0.92, "N#1–Ga#4": -0.5, "N#1–Ga#5": -0.57}, "direction_of_N#1's_move": "26° from a ⟨100⟩ direction", "isotopes_in_r²SCAN": [{"change": "¹⁵N in place of ¹⁴N at N#1", "wavenumber_cm⁻¹": 436, "shift_cm⁻¹": -14.3}], "by_method_with_64_sites_and_one_k_point_cm⁻¹": {"r²SCAN": 458, "HSE06": 466, "PBEsol": 437, "RPBE": 434}, "methods'_range_as_%_of_their_mean": 7.1}], "light_atoms_in_r²SCAN": [{"atom": "N#1", "neighbours_Å": {"Ga#2": 2.05, "Ga#3": 2.063, "Ga#4": 2.073, "Ga#5": 2.073}, "principal_axes": [{"axis": "-0.44 0.63 0.63", "force_constant_eV/Å²": 11.1, "own_wavenumber_cm⁻¹": 465, "quartiles_cm⁻¹": [480, 480, 480]}, {"axis": "0.03 -0.70 0.72", "force_constant_eV/Å²": 10.0, "own_wavenumber_cm⁻¹": 441, "quartiles_cm⁻¹": [450, 450, 450]}, {"axis": "0.90 0.34 0.29", "force_constant_eV/Å²": 9.89, "own_wavenumber_cm⁻¹": 438, "quartiles_cm⁻¹": [450, 450, 450]}]}], "bonds_by_method_with_64_sites_and_one_k_point_Å": {"mean from N#1 to Ga#2, Ga#3, Ga#4 and Ga#5": {"r²SCAN": 2.077, "HSE06": 2.07, "PBEsol": 2.064, "RPBE": 2.074}}, "host_crystal": {"primitive_cell_Å": ["2.8340 -2.8341 0.0000", "-2.8340 0.0000 -2.8340", "2.8340 2.8341 0.0000"], "supercell_matrices": {"64 sites": [[2, 4, 2], [2, 0, 2], [2, 0, -2]]}}, "run_times": ["r²SCAN relaxation, force constants and local modes, in VASP, in the small cell, on a 2×2×2 k-mesh (64 atoms): 8,472 s on 32 vCPUs (AMD EPYC).", "r²SCAN relaxation and displacements, in VASP, in the small cell (64 atoms): 2,559 s on 32 vCPUs (AMD EPYC).", "HSE06 relaxation and displacements, in VASP, in the small cell (64 atoms): 5,742 s on 32 vCPUs (AMD EPYC).", "PBEsol relaxation and displacements, in VASP, in the small cell (64 atoms): 734 s on 32 vCPUs (AMD EPYC).", "RPBE relaxation and displacements, in VASP, in the small cell (64 atoms): 957 s on 32 vCPUs (AMD EPYC).", "r²SCAN single point at another spin, in VASP, in the small cell (64 atoms): 143 s on 16 vCPUs (AMD EPYC).", "r²SCAN single point at another spin, in VASP, in the small cell (64 atoms): 167 s on 32 vCPUs (AMD EPYC)."]}